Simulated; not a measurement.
{"series": "Selective deposition: Hf(MeCp)₂Me(OMe) [methoxo(methyl)bis(methylcyclopentadienyl)hafnium] on a layer of BuPO₃H₂ [butylphosphonic acid] on each surface", "what_changes": "the surface", "about": "These values are gathered from the members' own records, and the series may have further members that aren't given here. A pair of members is compared in the methods that have both. The methods disagree on it if two put it in opposite orders, each by more than any stated margin, and it's otherwise too close to tell if one is within that margin. Signs are counted likewise. A percentage is null where the mean size is within the margin. Agreement between methods doesn't show that they're right.", "quantities": [{"quantity": "the whole precursor's adsorption energy on the full layer, in eV", "methods_and_checks": ["Plane-wave PAW DFT on slabs in the DFT code. Learned potentials proposed the structures, r²SCAN+rVV10 converged them, and any other method is a single point on those. Energies have no zero-point terms. Each member has the fastest of its searched reactions, by transition-state theory at 250 °C and 10 Pa, so the sort can change along the series. A product can fall back until its by-product leaves, or until a further step uses it up, which is assumed to take a second. An H atom that splits off an arriving molecule on a metal is assumed not to return. The layer is one packing in a small periodic cell, on an ideal slab, and a missing molecule repeats in every cell. A real layer has a range of gaps, and boundaries and dirt, and can spread aside to make room. A co-reactant can also change it, as by hydrolysing a silane's remaining ligands. So these numbers don't say whether a real film grows. No barrier in a layer has been checked against a measurement. Forty cases on layers were searched again, from another seed and with twice the effort. In r²SCAN+rVV10, 76 bound states moved by 0.06 eV on average (5% of the binding), and three were lower by 0.2 to 0.9 eV. 126 reactions' tops moved by 0.15 eV (13% of their mean distance from the gas's level): 12 were lower by 0.2 to 1.3 eV, and 14 higher by 0.2 to 1.0. So the fastest rate at 250 °C moved over a hundredfold on 17 of 75 faces. Both searches share their potentials and their rules for sites, and can miss the same path. These are calculated steps on ideal slabs, and no forecast of whether or where a film grows, even where the methods agree. A rule that we built on such steps called 22 of 50 published cases of selective deposition rightly (44%), where always saying “no selectivity” gets 25."], "members": [{"member": "amorphous HfO₂ with 6.7 OH per nm²", "r²SCAN+rVV10": -0.91, "rev-vdW-DF2": -0.81, "optB88-vdW": -1.18, "HSE06-D3(BJ)": -0.93, "ωB97M-V": -1.06}]}, {"quantity": "the energy of the fastest reaction's top on the full layer, from the reactants, in eV"}, {"quantity": "the whole precursor's adsorption energy on the layer with one molecule missing, in eV", "methods_and_checks": ["Plane-wave PAW DFT on slabs in the DFT code. Learned potentials proposed the structures, r²SCAN+rVV10 converged them, and any other method is a single point on those. Energies have no zero-point terms. Each member has the fastest of its searched reactions, by transition-state theory at 250 °C and 10 Pa, so the sort can change along the series. A product can fall back until its by-product leaves, or until a further step uses it up, which is assumed to take a second. An H atom that splits off an arriving molecule on a metal is assumed not to return. The layer is one packing in a small periodic cell, on an ideal slab, and a missing molecule repeats in every cell. A real layer has a range of gaps, and boundaries and dirt, and can spread aside to make room. A co-reactant can also change it, as by hydrolysing a silane's remaining ligands. So these numbers don't say whether a real film grows. No barrier in a layer has been checked against a measurement. Forty cases on layers were searched again, from another seed and with twice the effort. In r²SCAN+rVV10, 76 bound states moved by 0.06 eV on average (5% of the binding), and three were lower by 0.2 to 0.9 eV. 126 reactions' tops moved by 0.15 eV (13% of their mean distance from the gas's level): 12 were lower by 0.2 to 1.3 eV, and 14 higher by 0.2 to 1.0. So the fastest rate at 250 °C moved over a hundredfold on 17 of 75 faces. Both searches share their potentials and their rules for sites, and can miss the same path. These are calculated steps on ideal slabs, and no forecast of whether or where a film grows, even where the methods agree. A rule that we built on such steps called 22 of 50 published cases of selective deposition rightly (44%), where always saying “no selectivity” gets 25."], "members": [{"member": "amorphous HfO₂ with 6.7 OH per nm²", "r²SCAN+rVV10": -1.16, "rev-vdW-DF2": -1.04, "optB88-vdW": -1.4, "HSE06-D3(BJ)": -1.28, "ωB97M-V": -1.24}]}, {"quantity": "the energy of the fastest reaction's top on the layer with one molecule missing, from the reactants, in eV"}]}